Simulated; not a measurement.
{"material": "F-43m BeS(110) on F-43m ScNiBi(110)", "family": "junctions of semiconductors and insulators", "design": {"substrate": "ScNiBi", "film": "BeS", "fit": 1}, "method": "One abrupt interface between two stoichiometric slabs in vacuum, at 0 K, with the film strained to the substrate. Each crystal was relaxed beforehand in r²SCAN+rVV10 in VASP. The learned potential PET-MAD ranked its faces and endings, and with D3 chose the arrangement, and but for a ferromagnet set the film's thinning and inner displacements and each slab's far face, which DFT holds as they are. r²SCAN+rVV10 in our DFT code (PAW, 480 eV, dipole correction) relaxed up to 6 Å on each side of the interface, and the same atoms of each slab alone, for up to three pairs of endings. The values are those of the pair with the highest work of separation less what its two cuts cost in the potential. Band edges are those of the unstrained bulk crystals in HSE06, plus any spin–orbit shift from r²SCAN in VASP, lined up by the atoms' potentials in each slab's middle, and followed to the interface along any field there.", "check_against_measurements": {"summary": "The valence offsets were compared with published measurements on 103 pairs, whatever face was measured, and the conduction offsets on 40, many of them derived from measured gaps. They were 0.91 and 0.93 eV off (root mean square). Half of the valence offsets were within 0.38 eV, but 19 missed by over 1 eV, and the worst by 3.9 eV. Sorted afterwards, those with a face that is said to be made neutral by a partly filled plane, or with a warning of a field, did no better than predicting no change, and those with a gap of over 6 eV were about 1.2 eV off. The work and the dipole are unchecked. About a fifth of the library was added after this comparison: most of its magnets, ordered alloys and semimetals, every crystal of over 24 atoms, and those with Pr, Nd or a noble gas.", "properties": {"valence offset": {"bar": "missed, with a mean error in a change of 0.92 eV, against a bar of 0.35 and 1.76 for predicting no change", "least_change_taken_as_resolved": "0.95 eV"}, "conduction offset": {"bar": "missed, with a mean error in a change of 0.70 eV, against a bar of 0.35 and 1.42 for predicting no change", "least_change_taken_as_resolved": "0.95 eV"}}}, "known_limit": "Our DFT code often warns that a k-mesh, which is shifted off Γ, lacks the crystal's symmetry. For 107 bulk crystals with that warning, the HSE06 gaps were within 0.1 eV of VASP's. Its effect on the slabs is untested.", "warnings": ["Spin–orbit coupling may close or invert ScNiBi's gap, which these edges don't allow for, so they may be out by a few tenths of an eV.", "Nothing tests whether the two crystals would react, or whether this interface could be grown. Other faces, endings or oxygen contents can give very different values."], "caution": "Some of these results are doubtful; see the notes after them.", "substrate": {"formula": "ScNiBi", "space_group": "F-43m", "lattice_lengths_A": [6.195, 6.195, 6.195], "face": "(110)", "cells_in_the_ending": 1, "outer_planes_before_relaxing": "ScNiBi, ScNiBi at 2.2 Å", "hse06_gap_eV": 0.2, "spin_orbit_coupling_included": true, "bare_ionisation_energy_eV": 3.84, "bare_electron_affinity_eV": 3.63}, "film": {"formula": "BeS", "space_group": "F-43m", "lattice_lengths_A": [4.865, 4.865, 4.865], "face": "(110)", "cells_in_the_ending": 1, "outer_planes_before_relaxing": "BeS, BeS at 1.7 Å", "hse06_gap_eV": 4.08, "spin_orbit_coupling_included": false, "bare_ionisation_energy_eV": 7.36, "bare_electron_affinity_eV": 3.29}, "fit": "3 cells of BeS(110) on 2 of ScNiBi(110), with [1-1-2] along [001], in 54.3 Å² and 132 atoms; the film is strained by +4.0% and +4.0% in the plane and −1.4% along its normal", "values": {"valence_offset_eV": -2.69, "conduction_offset_eV": 1.19, "work_of_separation_J_per_m2": 0.72, "shortest_distance_across_A": 2.22, "interface_dipole_eV": 0.84, "alignment": "straddling (type I), with the lower conduction edge in ScNiBi and the higher valence edge in ScNiBi"}, "standard_errors": {}, "definitions": {"valence_offset_eV": "The film's valence edge less the substrate's.", "conduction_offset_eV": "The film's conduction edge less the substrate's.", "work_of_separation_J_per_m2": "The energy to part the interface into two relaxed slabs, with the film still strained.", "shortest_distance_across_A": "The shortest distance between an atom of the substrate and one of the film.", "interface_dipole_eV": "How far joining raises the film's levels against the substrate's, from where a common vacuum level puts them."}, "search": ["the learned potential PET-MAD, with D3's dispersion, relaxed 32 placings, and has a work of separation of 0.87 J/m² for this one", "ScNiBi ends, before relaxing and in one cell of its face, in ScNiBi, ScNiBi at 2.2 Å", "BeS ends, before relaxing and in one cell of its face, in BeS, BeS at 1.7 Å"], "other_endings": [], "bonding": "shortest distance across 2.22 Å (Be–Ni, the film's atom first); contacts within 1.17 times their covalent radii and 0.7 Å of both atoms' shortest: Be–Ni 1.8 per nm² at 2.22 Å, S–Ni 1.8 per nm² at 2.33 Å, S–Sc 3.7 per nm² at 2.56–2.64 Å, Be–Bi 1.8 per nm² at 2.63 Å", "structure": {"cell_A": [[0.0, 6.195, 0.0], [-8.761, 0.0, 0.0], [0.0, 0.0, 56.0]], "symbols": "Sc Ni Bi Sc Ni Bi Sc Ni Bi Sc Ni Bi Sc Ni Bi Sc Ni Bi Sc Ni Bi Sc Ni Bi Sc Ni Bi Sc Ni Bi Sc Ni Bi Sc Ni Bi Sc Ni Bi Sc Ni Bi Sc Ni Bi Sc Ni Bi Sc Ni Bi Sc Ni Bi Sc Ni Bi Sc Ni Bi Sc Ni Bi Sc Ni Bi Be S Be S Be S Be S Be S Be S Be S Be S Be S Be S Be S Be S Be S Be S Be S Be S Be S Be S Be S Be S Be S Be S Be S Be S Be S Be S Be S Be S Be S Be S Be S Be S Be S", "substrate_atoms": 66, "positions_from_the_learned_potential_A": [[-4.38, 0.11, 7.64], [-2.19, 1.65, 7.71], [-8.76, 3.16, 7.34], [-2.19, 3.09, 9.66], [-4.38, 4.64, 9.7], [-2.19, 6.18, 9.74], [-4.38, 0.0, 11.91], [-2.19, 1.55, 11.91], [-4.38, 3.1, 11.89], [-2.19, 3.1, 14.08], [-4.38, 4.65, 14.08], [-2.19, 0.0, 14.08], [-0.0, 0.0, 16.27], [-2.19, 1.55, 16.27], [-4.38, 3.1, 16.27], [-2.19, 3.1, 18.46], [-0.0, 4.65, 18.46], [-2.19, 0.0, 18.46], [-4.38, 0.0, 20.65], [-2.19, 1.55, 20.65], [-0.0, 3.1, 20.65], [-2.19, 3.1, 22.84], [-4.38, 4.65, 22.84], [-2.19, 0.0, 22.84], [-4.4, 0.01, 25.0], [-2.18, 1.56, 24.99], [-4.39, 3.1, 25.01], [-2.17, 3.08, 27.2], [-4.38, 4.68, 27.1], [-2.22, 6.17, 27.16], [-4.27, 0.08, 29.58], [-2.24, 1.46, 29.31], [-4.37, 3.2, 29.27], [-0.0, 0.11, 7.64], [-6.57, 1.65, 7.71], [-4.38, 3.16, 7.34], [-6.57, 3.09, 9.66], [-8.76, 4.64, 9.7], [-6.57, 6.18, 9.74], [-8.76, 0.0, 11.91], [-6.57, 1.55, 11.91], [-8.76, 3.1, 11.89], [-6.57, 3.1, 14.08], [0.0, 4.65, 14.08], [-6.57, 0.0, 14.08], [-4.38, 0.0, 16.27], [-6.57, 1.55, 16.27], [0.0, 3.1, 16.27], [-6.57, 3.1, 18.46], [-4.38, 4.65, 18.46], [-6.57, 0.0, 18.46], [0.0, 0.0, 20.65], [-6.57, 1.55, 20.65], [-4.38, 3.1, 20.65], [-6.57, 3.1, 22.84], [0.0, 4.65, 22.84], [-6.57, 0.0, 22.84], [-8.74, 6.19, 25.05], [-6.58, 1.53, 25.03], [-8.76, 3.1, 25.02], [-6.59, 3.08, 27.22], [-0.0, 4.64, 27.23], [-6.55, 6.19, 27.31], [-0.16, 6.18, 29.48], [-6.49, 1.57, 29.4], [-8.75, 2.97, 29.4], [-3.46, 1.75, 48.2], [-2.53, 3.53, 48.66], [-3.26, 4.56, 46.98], [-2.51, 0.41, 46.95], [-3.25, 1.46, 45.23], [-2.52, 3.52, 45.25], [-3.25, 4.56, 43.56], [-2.51, 0.41, 43.56], [-3.25, 1.46, 41.87], [-2.51, 3.51, 41.87], [-3.25, 4.56, 40.17], [-2.51, 0.41, 40.17], [-3.25, 1.46, 38.48], [-2.51, 3.51, 38.48], [-3.25, 4.56, 36.78], [-2.51, 0.41, 36.78], [-3.25, 1.49, 35.09], [-2.5, 3.52, 35.13], [-3.21, 4.61, 33.47], [-2.51, 0.49, 33.36], [-2.61, 1.65, 31.53], [-2.46, 3.69, 31.84], [-6.38, 5.88, 48.2], [-5.45, 1.47, 48.66], [-6.18, 2.49, 46.98], [-5.43, 4.54, 46.95], [-6.18, 5.59, 45.23], [-5.44, 1.45, 45.25], [-6.17, 2.49, 43.56], [-5.43, 4.54, 43.56], [-6.17, 5.59, 41.87], [-5.43, 1.44, 41.87], [-6.17, 2.49, 40.17], [-5.43, 4.54, 40.17], [-6.17, 5.59, 38.48], [-5.43, 1.44, 38.48], [-6.17, 2.49, 36.78], [-5.43, 4.54, 36.78], [-6.18, 5.56, 35.12], [-5.43, 1.4, 35.05], [-6.2, 2.4, 33.35], [-5.41, 4.42, 33.41], [-6.41, 5.66, 32.19], [-5.67, 1.19, 31.53], [-0.54, 3.81, 48.2], [-8.37, 5.6, 48.66], [-0.34, 0.43, 46.98], [-8.35, 2.47, 46.95], [-0.33, 3.53, 45.23], [-8.36, 5.58, 45.25], [-0.33, 0.43, 43.56], [-8.35, 2.48, 43.56], [-0.33, 3.52, 41.87], [-8.35, 5.57, 41.87], [-0.33, 0.43, 40.17], [-8.35, 2.48, 40.17], [-0.33, 3.52, 38.48], [-8.35, 5.57, 38.48], [-0.33, 0.43, 36.78], [-8.35, 2.48, 36.78], [-0.33, 3.53, 35.12], [-8.35, 5.57, 35.12], [-0.39, 0.49, 33.51], [-8.34, 2.47, 33.39], [-0.44, 3.68, 31.91], [-8.4, 5.57, 31.9]], "relaxed_positions_A": [[-4.38, 0.11, 7.64], [-2.19, 1.65, 7.71], [-8.76, 3.16, 7.34], [-2.19, 3.09, 9.66], [-4.38, 4.64, 9.7], [-2.19, 6.18, 9.74], [-4.38, 0.0, 11.91], [-2.19, 1.55, 11.91], [-4.38, 3.1, 11.89], [-2.19, 3.1, 14.08], [-4.38, 4.65, 14.08], [-2.19, 0.0, 14.08], [0.0, 0.0, 16.27], [-2.19, 1.55, 16.27], [-4.38, 3.1, 16.27], [-2.19, 3.1, 18.46], [0.0, 4.65, 18.46], [-2.19, 0.0, 18.46], [-4.38, 0.0, 20.65], [-2.19, 1.55, 20.65], [0.0, 3.1, 20.65], [-2.19, 3.1, 22.84], [-4.38, 4.65, 22.84], [-2.19, 0.0, 22.84], [-4.4, 0.03, 25.02], [-2.18, 1.57, 24.99], [-4.39, 3.11, 25.02], [-2.15, 3.12, 27.19], [-4.37, 4.7, 27.15], [-2.21, 6.2, 27.17], [-4.3, 0.09, 29.56], [-2.25, 1.45, 29.36], [-4.33, 3.15, 29.24], [-0.0, 0.11, 7.64], [-6.57, 1.65, 7.71], [-4.38, 3.16, 7.34], [-6.57, 3.09, 9.66], [-8.76, 4.64, 9.7], [-6.57, 6.18, 9.74], [-8.76, 0.0, 11.91], [-6.57, 1.55, 11.91], [-8.76, 3.1, 11.89], [-6.57, 3.1, 14.08], [0.0, 4.65, 14.08], [-6.57, 0.0, 14.08], [-4.38, 0.0, 16.27], [-6.57, 1.55, 16.27], [0.0, 3.1, 16.27], [-6.57, 3.1, 18.46], [-4.38, 4.65, 18.46], [-6.57, 0.0, 18.46], [0.0, 0.0, 20.65], [-6.57, 1.55, 20.65], [-4.38, 3.1, 20.65], [-6.57, 3.1, 22.84], [0.0, 4.65, 22.84], [-6.57, 0.0, 22.84], [-8.74, 6.21, 25.06], [-6.57, 1.55, 25.03], [-8.75, 3.12, 25.02], [-6.6, 3.13, 27.23], [0.01, 4.68, 27.22], [-6.55, 6.23, 27.31], [-0.17, 6.21, 29.49], [-6.49, 1.62, 29.45], [-8.78, 3.0, 29.38], [-3.46, 1.7, 48.23], [-2.54, 3.48, 48.7], [-3.26, 4.51, 47.02], [-2.52, 0.36, 46.98], [-3.26, 1.41, 45.26], [-2.52, 3.47, 45.28], [-3.26, 4.51, 43.6], [-2.52, 0.36, 43.59], [-3.26, 1.41, 41.9], [-2.52, 3.46, 41.9], [-3.26, 4.51, 40.2], [-2.52, 0.36, 40.2], [-3.26, 1.41, 38.51], [-2.52, 3.46, 38.51], [-3.26, 4.51, 36.81], [-2.52, 0.36, 36.81], [-3.25, 1.43, 35.1], [-2.51, 3.48, 35.16], [-3.21, 4.55, 33.48], [-2.51, 0.43, 33.39], [-2.67, 1.54, 31.54], [-2.49, 3.6, 31.85], [-6.38, 5.83, 48.23], [-5.46, 1.42, 48.7], [-6.18, 2.44, 47.02], [-5.44, 4.49, 46.98], [-6.18, 5.54, 45.26], [-5.44, 1.4, 45.28], [-6.18, 2.44, 43.6], [-5.44, 4.49, 43.59], [-6.18, 5.54, 41.9], [-5.44, 1.39, 41.9], [-6.18, 2.44, 40.2], [-5.44, 4.49, 40.2], [-6.18, 5.54, 38.51], [-5.44, 1.39, 38.51], [-6.18, 2.44, 36.81], [-5.44, 4.49, 36.81], [-6.18, 5.51, 35.13], [-5.44, 1.36, 35.08], [-6.21, 2.35, 33.35], [-5.43, 4.38, 33.43], [-6.41, 5.61, 32.18], [-5.65, 1.14, 31.57], [-0.54, 3.76, 48.23], [-8.38, 5.55, 48.7], [-0.34, 0.38, 47.02], [-8.36, 2.42, 46.98], [-0.34, 3.48, 45.26], [-8.36, 5.53, 45.28], [-0.34, 0.38, 43.6], [-8.36, 2.43, 43.59], [-0.34, 3.47, 41.9], [-8.36, 5.52, 41.9], [-0.34, 0.38, 40.2], [-8.36, 2.43, 40.2], [-0.34, 3.47, 38.51], [-8.36, 5.52, 38.51], [-0.34, 0.38, 36.81], [-8.36, 2.43, 36.81], [-0.34, 3.48, 35.12], [-8.36, 5.53, 35.15], [-0.38, 0.43, 33.51], [-8.36, 2.43, 33.41], [-0.47, 3.63, 31.89], [-8.41, 5.52, 31.89]], "largest_force_eV_per_A": 0.059}, "notes_on_the_results": {"warnings": ["In the slab of BeS, the elements' potentials have shifted from the bulk's by amounts that differ by 0.28 eV, and their mean places its edges.", "The joined cell has next to no gap in r²SCAN, so the offsets depend on how the states there are filled."]}, "run_times": ["structure search with the learned potential PET-MAD and D3 (132 atoms): 244 s on 16 vCPUs (AMD EPYC).", "r²SCAN+rVV10 potentials and edges of a bulk crystal in our DFT code, 2 runs (2 to 3 atoms): 4 to 10 s each on 16 vCPUs (AMD EPYC).", "HSE06 band edges of a bulk crystal in our DFT code, 2 runs (2 to 3 atoms): 6 to 7 s each on 16 vCPUs (AMD EPYC).", "r²SCAN+rVV10 relaxation of a slab in our DFT code, 3 runs (66 to 132 atoms): 40 to 276 s each on 16 vCPUs (AMD EPYC).", "r²SCAN+rVV10 single point of a slab in our DFT code, 3 runs (66 to 132 atoms): 31 to 183 s each on 16 vCPUs (AMD EPYC, Intel Xeon)."]}